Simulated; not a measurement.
{"series": "Wet etching by F⁻, with 3 further water molecules: Si–GeH₃, with OH or GeH₃ on the centre", "what_changes": "the number of GeH₃ groups on the centre", "about": "These values are gathered from the members' own records, and the series may have further members that aren't given here. A pair of members is compared in the methods that have both. The methods disagree on it if two put it in opposite orders, each by more than any stated margin, and it's otherwise too close to tell if one is within that margin. Signs are counted likewise. A percentage is null where the mean size is within the margin. Agreement between methods doesn't show that they're right.", "quantities": [{"quantity": "the free-energy barrier at 25 °C, in kJ/mol, as the largest rise from the separate reactants, their complex or an intermediate", "methods_and_checks": ["Each cluster is a free molecule, whose name gives the bond that breaks after a dash, or as atoms 1 and 2 of its SMILES, and one step's rate isn't a film's etch rate. The functionals' values are def2-TZVPD single points by PySCF 2.15.1, in SMD water unless another continuum is named, on B3LYP-D4's structures, which a learned potential proposed, and with B3LYP-D4's vibrations. Any CCSD(T) is Psi4 1.11's DLPNO, with MP2's correction to the basis limit and ωB97M-V's solvation. The separate reactants are the cluster alone, and the etchant with its waters, each at 1 mol/L but for water, which is pure. Every method's barrier is along the path whose top is the lowest found by ωB97M-V, though it may start from a minimum beside that path, and every method's highest free energy is on that same path, which needn't be the lowest by the other methods. These calculations missed their check against measurements. ωB97M-V's barriers are 13 kJ/mol (17%) off on average for molecules in water, and order 49 of 53 clearly different pairs rightly, but its differences are about as far off as the measured ones are large. Against films' etch rates it's 27 kJ/mol (30%) off for Si, Ge and their compounds, and 44 (54%) too low for metals' oxides. It orders only 24 of 35 clear pairs of films rightly, and wrongly makes nitride faster than silica in dilute HF, and Ge slower than Si in H₂O₂."], "members": [{"member": "Si(OH)₃–GeH₃", "note": "Associative.", "ωB97M-V": 33.0, "PBE0-D3(BJ)": 41.1, "r²SCAN-D4": 30.6, "LC-ωPBE-D3(BJ)": 54.4, "ωB97M-V in C-PCM": 31.2}, {"member": "Si(GeH₃)(OH)₂–GeH₃", "note": "Associative.", "ωB97M-V": 41.2, "PBE0-D3(BJ)": 47.5, "r²SCAN-D4": 40.8, "LC-ωPBE-D3(BJ)": 49.9, "CCSD(T)": 49.8, "ωB97M-V in C-PCM": 36.4}, {"member": "Si(GeH₃)₂(OH)–GeH₃", "note": "Associative.", "ωB97M-V": 43.9, "PBE0-D3(BJ)": 53.8, "r²SCAN-D4": 43.0, "LC-ωPBE-D3(BJ)": 71.9, "ωB97M-V in C-PCM": 35.1}, {"member": "Si(GeH₃)₃–GeH₃", "note": "Associative.", "ωB97M-V": 104.7, "PBE0-D3(BJ)": 119.5, "r²SCAN-D4": 102.4, "LC-ωPBE-D3(BJ)": 125.3, "ωB97M-V in C-PCM": 93.9}], "agreement": {"margin": 4.0, "all methods": {"on_each_member's_sign": {"agree": 4, "disagree": 0}, "on_each_pair's_order": {"agree": 3, "disagree": 1, "too_close_to_tell": 2}}, "PBE0-D3(BJ) against ωB97M-V": {"on_each_member's_sign": {"agree": 4, "disagree": 0}, "on_each_pair's_order": {"agree": 5, "disagree": 0, "too_close_to_tell": 1}, "mean_difference": 9.77, "mean_absolute_difference_as_percent_of_the_mean_size": 17.5, "mean_absolute_difference_in_changes_between_members_as_percent_of_their_mean_size": 12.5}, "r²SCAN-D4 against ωB97M-V": {"on_each_member's_sign": {"agree": 4, "disagree": 0}, "on_each_pair's_order": {"agree": 5, "disagree": 0, "too_close_to_tell": 1}, "mean_difference": -1.5, "mean_absolute_difference_as_percent_of_the_mean_size": 2.7, "mean_absolute_difference_in_changes_between_members_as_percent_of_their_mean_size": 3.4}, "LC-ωPBE-D3(BJ) against ωB97M-V": {"on_each_member's_sign": {"agree": 4, "disagree": 0}, "on_each_pair's_order": {"agree": 4, "disagree": 1, "too_close_to_tell": 1}, "mean_difference": 19.7, "mean_absolute_difference_as_percent_of_the_mean_size": 35.3, "mean_absolute_difference_in_changes_between_members_as_percent_of_their_mean_size": 27.0}, "ωB97M-V in C-PCM against ωB97M-V": {"on_each_member's_sign": {"agree": 4, "disagree": 0}, "on_each_pair's_order": {"agree": 4, "disagree": 0, "too_close_to_tell": 2}, "mean_difference": -6.55, "mean_absolute_difference_as_percent_of_the_mean_size": 11.8, "mean_absolute_difference_in_changes_between_members_as_percent_of_their_mean_size": 14.2}}}, {"quantity": "the path's highest free energy above the separate reactants at 25 °C, in kJ/mol", "methods_and_checks": ["Each cluster is a free molecule, whose name gives the bond that breaks after a dash, or as atoms 1 and 2 of its SMILES, and one step's rate isn't a film's etch rate. The functionals' values are def2-TZVPD single points by PySCF 2.15.1, in SMD water unless another continuum is named, on B3LYP-D4's structures, which a learned potential proposed, and with B3LYP-D4's vibrations. Any CCSD(T) is Psi4 1.11's DLPNO, with MP2's correction to the basis limit and ωB97M-V's solvation. The separate reactants are the cluster alone, and the etchant with its waters, each at 1 mol/L but for water, which is pure. Every method's barrier is along the path whose top is the lowest found by ωB97M-V, though it may start from a minimum beside that path, and every method's highest free energy is on that same path, which needn't be the lowest by the other methods. These calculations missed their check against measurements. ωB97M-V's barriers are 13 kJ/mol (17%) off on average for molecules in water, and order 49 of 53 clearly different pairs rightly, but its differences are about as far off as the measured ones are large. Against films' etch rates it's 27 kJ/mol (30%) off for Si, Ge and their compounds, and 44 (54%) too low for metals' oxides. It orders only 24 of 35 clear pairs of films rightly, and wrongly makes nitride faster than silica in dilute HF, and Ge slower than Si in H₂O₂."], "members": [{"member": "Si(OH)₃–GeH₃", "ωB97M-V": 33.0, "PBE0-D3(BJ)": 41.1, "r²SCAN-D4": 30.6, "LC-ωPBE-D3(BJ)": 54.4, "ωB97M-V in C-PCM": 31.2}, {"member": "Si(GeH₃)(OH)₂–GeH₃", "ωB97M-V": 41.2, "PBE0-D3(BJ)": 47.5, "r²SCAN-D4": 40.8, "LC-ωPBE-D3(BJ)": 49.9, "CCSD(T)": 49.8, "ωB97M-V in C-PCM": 36.4}, {"member": "Si(GeH₃)₂(OH)–GeH₃", "ωB97M-V": 43.9, "PBE0-D3(BJ)": 53.8, "r²SCAN-D4": 43.0, "LC-ωPBE-D3(BJ)": 71.9, "ωB97M-V in C-PCM": 35.1}, {"member": "Si(GeH₃)₃–GeH₃", "ωB97M-V": 104.7, "PBE0-D3(BJ)": 119.5, "r²SCAN-D4": 102.4, "LC-ωPBE-D3(BJ)": 125.3, "ωB97M-V in C-PCM": 93.9}], "agreement": {"margin": 4.0, "all methods": {"on_each_member's_sign": {"agree": 4, "disagree": 0}, "on_each_pair's_order": {"agree": 3, "disagree": 1, "too_close_to_tell": 2}}, "PBE0-D3(BJ) against ωB97M-V": {"on_each_member's_sign": {"agree": 4, "disagree": 0}, "on_each_pair's_order": {"agree": 5, "disagree": 0, "too_close_to_tell": 1}, "mean_difference": 9.77, "mean_absolute_difference_as_percent_of_the_mean_size": 17.5, "mean_absolute_difference_in_changes_between_members_as_percent_of_their_mean_size": 12.5}, "r²SCAN-D4 against ωB97M-V": {"on_each_member's_sign": {"agree": 4, "disagree": 0}, "on_each_pair's_order": {"agree": 5, "disagree": 0, "too_close_to_tell": 1}, "mean_difference": -1.5, "mean_absolute_difference_as_percent_of_the_mean_size": 2.7, "mean_absolute_difference_in_changes_between_members_as_percent_of_their_mean_size": 3.4}, "LC-ωPBE-D3(BJ) against ωB97M-V": {"on_each_member's_sign": {"agree": 4, "disagree": 0}, "on_each_pair's_order": {"agree": 4, "disagree": 1, "too_close_to_tell": 1}, "mean_difference": 19.7, "mean_absolute_difference_as_percent_of_the_mean_size": 35.3, "mean_absolute_difference_in_changes_between_members_as_percent_of_their_mean_size": 27.0}, "ωB97M-V in C-PCM against ωB97M-V": {"on_each_member's_sign": {"agree": 4, "disagree": 0}, "on_each_pair's_order": {"agree": 4, "disagree": 0, "too_close_to_tell": 2}, "mean_difference": -6.55, "mean_absolute_difference_as_percent_of_the_mean_size": 11.8, "mean_absolute_difference_in_changes_between_members_as_percent_of_their_mean_size": 14.2}}}]}